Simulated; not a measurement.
{"property": "how strain changes a point defect's energies", "host": "4H-SiC", "formula": "SiC", "defect": "Zn on a site of Si", "symbol": "Zn_Si", "method": "Plane-wave PAW DFT, in a supercell of 400 sites with one k-point at Γ, Gaussian smearing of 0.01 eV and no symmetry, at 0 K and without vibrations, dispersion or spin–orbit coupling. Each charge starts from its own lowest site, structure and spin, which a search of many sites, rebonded shapes and random moves had found in r²SCAN and HSE06, without strain. HSE06 relaxed the atoms to 0.005 eV/Å without strain, and to 0.01 at each strain of the series. DD-r²SCAN and r²SCAN each moved the atoms again, without strain. Each method has its own lattice and elastic constants, and its cutoff's middle is 390 eV in HSE06, 450 eV in DD-r²SCAN and 450 eV in r²SCAN. DD-r²SCAN is a dielectric-dependent global hybrid on r²SCAN, whose 15.1% of exact exchange is the inverse of r²SCAN's optical permittivity. G₀W₀ gives only the slope of the host's gap, on r²SCAN's orbitals and lattice and among 6×6×2 k-points. Each relaxed cell was searched for lower electronic states, with an open shell's net spin held. A strained one starts from the unstrained structure and magnetic order, so another form may come lower under strain. Dipoles come from the stress less the perfect supercell's, averaged over the defect's own symmetry. Charged formation energies have Kumagai and Oba's correction, with r²SCAN's static permittivity and its slope in the strain. Their dipoles take the band edge's own slope, in place of the program's estimated offset.", "known_error": "Against measurements, and as a share of their mean size, HSE06 missed the volumes of 12 dopants in Si, Ge, GaAs and diamond by 20% on average, the pressure shifts of 16 levels in Si, Ge, GaAs and InP by 19%, and the traceless dipoles of 6 defects in Si and diamond by 26%, with every clear sign right. Most of those levels' shifts are largely the band's own. No other host was checked, and so no oxide or nitride.", "definitions": "Strain and stress are positive in tension. The conventional cell's a lies along x and its b in the plane of x and y, and tensors are listed as xx, yy, zz, yz, xz and xy. The elastic dipole is minus the formation energy's slope in the strain, with the atoms' chemical potentials fixed. The relaxation volume is that energy's slope in the pressure, where 1 Å³ is 6.24 meV/GPa. It's the crystal's change of volume at a fixed number of sites. An atom's listed neighbours are only its nearest, and may leave out bonds that are over about a tenth longer. A charged defect's values depend on where its electrons go, and have the Fermi level tied to the valence band's top unless they name the conduction band. Where a strain splits either edge, dipoles and slopes take its mean, while the series takes the highest valence state and the lowest conduction one. Under biaxial strain the crystal is a film on the named plane with a free face, and under uniaxial stress a bar along the named direction with free sides, both by linear elasticity. Slopes are for the printed orientation under each equivalent plane or direction. The series takes at each sign the one that lowers the energy most, as if the defect could turn. Each charge is oriented and turned by itself, so the difference of two charges' printed slopes needn't be a level's. The values hold only for the printed form and its copies under the host's symmetry. Any form on an unlike site or along an unlike bond (basal instead of along c, or the reverse) wasn't strained, though it can lie close in energy and have slopes of the other sign.", "notes": ["At the charge 0: Another spin lay close in the search, so the spin is uncertain.", "By the search it can also take the charge +1, at which it wasn't strained."], "host_crystal": {"space_group": "P6_3mc", "a_b_c_Å": {"HSE06": [3.073, 3.073, 10.056], "DD-r²SCAN": [3.069, 3.069, 10.048], "r²SCAN": [3.078, 3.078, 10.077]}, "volume_per_atom_Å3": {"HSE06": 10.28, "DD-r²SCAN": 10.25, "r²SCAN": 10.33}, "bulk_modulus_GPa": {"HSE06": 233, "DD-r²SCAN": 235, "r²SCAN": 227}, "elastic_constants_in_HSE06_GPa": {"C11": 528, "C12": 115, "C13": 58, "C33": 577, "C44": 171, "C66": 207}, "band_gap_eV": {"HSE06": 3.15, "DD-r²SCAN": 3.51, "r²SCAN": 2.61}, "gap_under_pressure_meV_per_GPa": {"HSE06": 2.4, "DD-r²SCAN": 3.0, "r²SCAN": 2.2, "G₀W₀": 4.4}, "dipole_to_add_per_unit_charge_for_the_conduction_band_in_HSE06_eV": [-2.6, -2.6, 6.7, 0.0, 0.0, 0.0]}, "states": [{"charge": 0, "net_spin_μB": 2, "structure_in_HSE06": {"point_group_within_0.04_Å": "3m", "in_words": "One Zn has 4 C at 1.96 to 2.08 Å, and lies on a site of Si, which in the perfect crystal has 4 neighbours at a mean 1.89 Å. The largest moments, in μB, are 0.31 on C, 0.31 on C, 0.31 on C and 0.20 on Zn.", "nearest_atoms_Å": ["Zn 0.00 0.00 0.00", "C 0.00 0.00 1.96", "C -1.67 0.96 -0.78", "C 0.00 -1.93 -0.78", "C 1.67 0.96 -0.78"]}, "Bader_charges_and_volumes_in_HSE06": "Zn +0.86 e and 10.7 Å³; the perfect host's C -2.87 e and 16.3 Å³; the perfect host's Si +2.87 e and 4.3 Å³", "elastic_dipole_eV": {"HSE06": [4.6, 4.6, 13.0, 0.0, 0.0, 0.0], "DD-r²SCAN": [4.4, 4.4, 13.0, 0.0, 0.0, 0.0], "r²SCAN": [3.8, 3.8, 12.1, 0.0, 0.0, 0.0]}, "relaxation_volume_Å3": {"HSE06": 5.1, "DD-r²SCAN": 5.0, "r²SCAN": 4.7}, "slopes_of_the_formation_energy": {"meV_per_%_of_biaxial_strain": {"(0 0 1)": {"HSE06": -65, "DD-r²SCAN": -64, "r²SCAN": -54}}, "meV_per_%_of_strain_under_uniaxial_stress": {"[1 0 0], [1 1 0], [0 1 0]": {"HSE06": -26, "DD-r²SCAN": -25, "r²SCAN": -21}}}}, {"charge": -1, "net_spin_μB": 1, "structure_in_HSE06": {"point_group_within_0.04_Å": "m", "in_words": "One Zn has 3 C at 2.00 to 2.01 Å and 1 C at 2.17 Å, and lies on a site of Si, which in the perfect crystal has 4 neighbours at a mean 1.89 Å. The largest moments, in μB, are 0.39 on C and 0.10 on Zn.", "nearest_atoms_Å": ["Zn 0.00 0.00 0.00", "C 1.66 -0.85 -0.72", "C -1.66 -0.85 -0.72", "C 0.00 0.10 2.00", "C 0.00 2.04 -0.74"]}, "Bader_charges_and_volumes_in_HSE06": "Zn +0.87 e and 10.6 Å³", "elastic_dipole_eV": {"HSE06": [8.6, 2.5, 12.8, 1.4, 0.0, 0.0], "DD-r²SCAN": [8.5, 2.4, 12.8, 1.5, 0.0, 0.0], "r²SCAN": [7.8, 1.1, 12.3, 1.1, 0.0, 0.0]}, "relaxation_volume_Å3": {"HSE06": 5.5, "DD-r²SCAN": 5.4, "r²SCAN": 5.0}, "relaxation_volume_with_the_Fermi_level_at_the_conduction_band_Å3": {"HSE06": 5.1, "DD-r²SCAN": 4.9, "r²SCAN": 4.6}, "slopes_of_the_formation_energy": {"meV_per_%_of_biaxial_strain": {"(0 0 1)": {"HSE06": -86, "DD-r²SCAN": -86, "r²SCAN": -67}}, "meV_per_%_of_strain_under_uniaxial_stress": {"[1 0 0]": {"HSE06": -70, "DD-r²SCAN": -71, "r²SCAN": -67}, "[1 1 0], [0 1 0]": {"HSE06": -16, "DD-r²SCAN": -16, "r²SCAN": -7}}}}, {"charge": -2, "net_spin_μB": 0, "structure_in_HSE06": {"point_group_within_0.1_Å": "3m", "in_words": "One Zn has 4 C at 2.03 to 2.04 Å, and lies on a site of Si, which in the perfect crystal has 4 neighbours at a mean 1.89 Å.", "nearest_atoms_Å": ["Zn 0.00 0.00 0.00", "C 1.66 -0.96 -0.68", "C 0.00 1.92 -0.68", "C -1.66 -0.96 -0.68", "C 0.00 0.00 2.04"]}, "Bader_charges_and_volumes_in_HSE06": "Zn +0.87 e and 10.3 Å³", "elastic_dipole_eV": {"HSE06": [5.9, 5.9, 13.9, 0.0, 0.0, 0.0], "DD-r²SCAN": [5.7, 5.7, 14.0, 0.0, 0.0, 0.0], "r²SCAN": [5.0, 5.0, 13.3, 0.0, 0.0, 0.0]}, "relaxation_volume_Å3": {"HSE06": 5.9, "DD-r²SCAN": 5.8, "r²SCAN": 5.5}, "relaxation_volume_with_the_Fermi_level_at_the_conduction_band_Å3": {"HSE06": 5.1, "DD-r²SCAN": 4.8, "r²SCAN": 4.8}, "slopes_of_the_formation_energy": {"meV_per_%_of_biaxial_strain": {"(0 0 1)": {"HSE06": -90, "DD-r²SCAN": -89, "r²SCAN": -76}}, "meV_per_%_of_strain_under_uniaxial_stress": {"[1 0 0], [1 1 0], [0 1 0]": {"HSE06": -35, "DD-r²SCAN": -36, "r²SCAN": -30}}}}], "levels": [{"transition": "(0/-1)", "above_the_valence_band_eV": {"HSE06": 0.82, "DD-r²SCAN": 0.96, "r²SCAN": 0.58}, "growth_of_its_distance_from_the_valence_band_meV_per_GPa": {"HSE06": 2, "DD-r²SCAN": 3, "r²SCAN": 2}, "growth_of_its_distance_from_the_conduction_band_meV_per_GPa": {"HSE06": 0, "DD-r²SCAN": 0, "r²SCAN": 0}}, {"transition": "(-1/-2)", "above_the_valence_band_eV": {"HSE06": 1.32, "DD-r²SCAN": 1.49, "r²SCAN": 1.06}, "growth_of_its_distance_from_the_valence_band_meV_per_GPa": {"HSE06": 2, "DD-r²SCAN": 3, "r²SCAN": 3}, "growth_of_its_distance_from_the_conduction_band_meV_per_GPa": {"HSE06": 0, "DD-r²SCAN": 0, "r²SCAN": -1}}], "agreement_of_the_methods": "Each of the defect's volumes and slopes has 3 methods. Of the 12 that aren't close to zero, they agree on every sign, and their range is a median 12% of the largest size. They agree on the order of the charges' volumes.", "series_in_HSE06": {"hydrostatic_pressure": {"volume_change_%": [-1.5, 0.0, 1.5], "pressure_GPa": [3.6, 0.0, -3.38], "band_gap_eV": [3.154, 3.146, 3.137], "charge_0": {"change_in_formation_energy_meV": [111, 0, -111], "mean_distance_from_Zn_to_its_4_nearest_C_Å": [2.037, 2.051, 2.065]}, "charge_-1": {"change_in_formation_energy_meV": [120, 0, -120], "mean_distance_from_Zn_to_its_4_nearest_C_Å": [2.033, 2.047, 2.061]}, "charge_-2": {"change_in_formation_energy_meV": [127, 0, -128], "mean_distance_from_Zn_to_its_4_nearest_C_Å": [2.025, 2.037, 2.049]}, "(0/-1)_above_the_valence_band_eV": [0.824, 0.816, 0.807], "(-1/-2)_above_the_valence_band_eV": [1.33, 1.323, 1.315]}, "biaxial_strain_on_(0 0 1)": {"strain_%": [-2.0, -1.0, 0.0, 1.0, 2.0], "stress_GPa": [-13.71, -6.58, 0.0, 6.06, 11.62], "volume_change_per_unit_strain": 1.8, "band_gap_eV": [2.986, 3.073, 3.146, 3.145, 3.042], "rise_of_the_valence_top_beyond_its_mean_slope_meV": [14, 3, 0, 62, 158], "charge_0": {"change_in_formation_energy_meV": [98, 57, 0, -73, -160], "mean_distance_from_Zn_to_its_4_nearest_C_Å": [2.018, 2.034, 2.051, 2.069, 2.087]}, "charge_-1": {"change_in_formation_energy_meV": [128, 75, 0, -154, -354], "mean_distance_from_Zn_to_its_4_nearest_C_Å": [2.013, 2.03, 2.047, 2.064, 2.083]}, "charge_-2": {"change_in_formation_energy_meV": [140, 80, 0, -216, -503], "mean_distance_from_Zn_to_its_4_nearest_C_Å": [2.008, 2.022, 2.037, 2.051, 2.066]}, "(0/-1)_above_the_valence_band_eV": [0.846, 0.833, 0.816, 0.734, 0.621], "(-1/-2)_above_the_valence_band_eV": [1.334, 1.327, 1.323, 1.261, 1.174]}, "uniaxial_stress_along_[1 0 0]_unless_another_is_named": {"strain_%": [-1.0, 0.0, 1.0], "stress_GPa": [-5.12, 0.0, 4.87], "volume_change_per_unit_strain": 0.71, "band_gap_eV": [3.04, 3.146, 3.068], "rise_of_the_valence_top_beyond_its_mean_slope_meV": [55, 0, 50], "charge_0": {"change_in_formation_energy_meV": [19, 0, -32], "mean_distance_from_Zn_to_its_4_nearest_C_Å": [2.044, 2.051, 2.058]}, "charge_-1": {"direction": ["[1 1 0]", null, "[1 0 0]"], "change_in_formation_energy_meV": [-51, 0, -121], "mean_distance_from_Zn_to_its_4_nearest_C_Å": [2.038, 2.047, 2.052]}, "charge_-2": {"change_in_formation_energy_meV": [-77, 0, -136], "mean_distance_from_Zn_to_its_4_nearest_C_Å": [2.031, 2.037, 2.042]}, "(0/-1)_above_the_valence_band_eV": [0.745, 0.816, 0.727], "(-1/-2)_above_the_valence_band_eV": [1.297, 1.323, 1.307]}}, "run_times": ["HSE06 relaxation and search for lower states of the perfect supercell, in the DFT code (400 atoms): 36 s on one H200.", "HSE06 relaxation and search for lower states, in the DFT code, 3 runs (400 atoms): 31 to 63 s each on one H200.", "HSE06 relaxations and searches for lower states under strain of the perfect supercell, in the DFT code, 3 runs (400 atoms): 63 to 113 s each on one H200.", "HSE06 relaxations and searches for lower states under strain, in the DFT code, 3 runs (400 atoms): 195 to 274 s each on one H200.", "HSE06 relaxations and searches for lower states under strain of the perfect supercell, in the DFT code (400 atoms): 61 s on one H100.", "DD-r²SCAN relaxation and search for lower states of the perfect supercell, in the DFT code (400 atoms): 45 s on one H100.", "DD-r²SCAN relaxation and search for lower states, in the DFT code, 3 runs (400 atoms): 43 to 55 s each on one H200.", "r²SCAN relaxation and search for lower states of the perfect supercell, in the DFT code (400 atoms): 122 s on 16 vCPUs (AMD EPYC).", "r²SCAN relaxation and search for lower states, in the DFT code, 3 runs (400 atoms): 148 to 228 s each on 16 vCPUs (AMD EPYC, Intel Xeon)."]}